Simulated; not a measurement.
{"property": "segregation of a dopant, solute or vacancy to a planar fault", "host": "SiC", "host_structure": "4H", "fault": "single Shockley stacking fault (3,1) on (0 0 0 1)", "guest": "Zr on a site of Si, neutral", "series": ["Guests on sites of Si at the single Shockley stacking fault (3,1) on (0 0 0 1) in 4H-SiC"], "definition": "A segregation energy is that of the cell with the guest at a site, less that with it at the reference, 13.5 Å from the fault's middle. A negative one means that the fault binds the guest. The fault's numbers are Zhdanov's, counted towards the Si face. The record is for this charge alone, which needn't be the stable one. The perfect crystal has two unlike sites, and the reference is the lower, which is cubic. Far from the fault the hexagonal one lies 0.254 eV higher in r²SCAN, and that much of such a site's energy isn't the fault's doing.", "method": "r²SCAN in VASP 6.6.1, with plane waves and PAW, in a fixed periodic cell of 288 sites, in which the faults lie 30 Å apart and the guest 10.7 Å from its images. The learned potential PET-MAD, which knows no charge, relaxed 24 starts, with the guest or its neighbours pushed off each site. r²SCAN relaxed every atom, from each ideal site, shaken and without symmetry. It took the PAW files C, Si and Zr_sv, and our own optimiser moved the atoms. Any Bader charges are critic2's, on VASP's grid, and any moments are within the PAW spheres. The plane waves had a cutoff of 500 eV, with Gaussian smearing of 0.01 eV, and energies are taken to zero width. The k-mesh was 2×2×1, shifted off Γ. Each final structure was run with and without spin, unless it had closed shells and a gap of over 0.4 eV, and the lower state kept. HSE06 and PBEsol repeated the main sites as single points on r²SCAN's structures, at 500 and 500 eV. The structures were scaled by 1.001 for PBEsol, which brings the pure host to that functional's own volume. HSE06 began from r²SCAN's spin, at the one k-point (¼, ¼, ¼) and with a coarser grid for the orbitals, and its energies add r²SCAN's change from those to its own mesh and grid. There is no spin–orbit coupling, and no vibration or temperature. Neighbours are listed out to 2.30 Å, or to 1.22 times the nearest one's distance if that is more. The clean fault's and the perfect crystal's values are from smaller cells, with their own meshes and cutoffs.", "known_errors": "No segregation energy has been checked against a measurement. Wider or longer cells moved ten guests' energies by 0.003 eV (3%) on average, and at most by 0.019. A search with about three times the starts, and harder shakes, changed one of 32 cases drawn at random by over 0.01 eV: an interstitial H, by 0.08. None of those guests had a lone pair. Any checks and tests that are quoted were made in another program, our DFT code, on like cells. On 33 cases in semiconductors, the two programs' segregation energies differed on average by 0.005 eV (2%) in r²SCAN and 0.004 (2%) in HSE06, and at most by 0.04 of 1.5 eV.", "segregation_energy_on_the_site_nearest_the_fault's_middle_eV": {"r2SCAN": 0.232, "HSE06": 0.233, "PBEsol": 0.19}, "agreement": "The methods agree on the sign. They span 0.043, or 20% of their mean size.", "lowest_site_near_the_fault": {"height_ang": 4.09, "segregation_energy_eV": {"r2SCAN": -0.006, "HSE06": -0.011, "PBEsol": 0.001}}, "sites": [{"height_ang": -0.95, "segregation_energy_eV": {"r2SCAN": 0.232, "HSE06": 0.233, "PBEsol": 0.19}, "r2SCAN": {"without_the_guest": {"stacking": "cubic", "neighbours_ang": "3 C at 1.883, 1 C at 1.888"}, "neighbours_ang": "3 C at 2.104, 1 C at 2.114", "move_off_the_site_ang": 0.0, "bader_charge_e": 2.0, "gap_on_a_mesh_that_misses_the_band_edges_eV": 2.62}}, {"height_ang": 1.57, "segregation_energy_eV": {"r2SCAN": 0.221, "HSE06": 0.216, "PBEsol": 0.19}, "r2SCAN": {"without_the_guest": {"stacking": "hexagonal", "neighbours_ang": "3 C at 1.884, 1 C at 1.893"}, "neighbours_ang": "4 C at 2.106", "move_off_the_site_ang": 0.0, "bader_charge_e": 2.0, "gap_on_a_mesh_that_misses_the_band_edges_eV": 2.65}}, {"height_ang": -3.47, "segregation_energy_eV": {"r2SCAN": 0.011}, "r2SCAN": {"without_the_guest": {"stacking": "cubic", "neighbours_ang": "3 C at 1.882, 1 C at 1.888"}, "neighbours_ang": "3 C at 2.107, 1 C at 2.138", "move_off_the_site_ang": 0.07, "bader_charge_e": 2.0, "gap_on_a_mesh_that_misses_the_band_edges_eV": 2.65}}, {"height_ang": 4.09, "segregation_energy_eV": {"r2SCAN": -0.006, "HSE06": -0.011, "PBEsol": 0.001}, "r2SCAN": {"without_the_guest": {"stacking": "hexagonal", "neighbours_ang": "3 C at 1.884, 1 C at 1.893"}, "neighbours_ang": "3 C at 2.110, 1 C at 2.130", "move_off_the_site_ang": 0.08, "bader_charge_e": 2.0, "gap_on_a_mesh_that_misses_the_band_edges_eV": 2.7}}, {"height_ang": -13.54, "role": "the reference", "stands_at_eV": 0.0, "r2SCAN": {"without_the_guest": {"stacking": "cubic", "neighbours_ang": "3 C at 1.882, 1 C at 1.888"}, "neighbours_ang": "3 C at 2.107, 1 C at 2.137", "move_off_the_site_ang": 0.07, "bader_charge_e": 2.0, "gap_on_a_mesh_that_misses_the_band_edges_eV": 2.75}}, {"height_ang": 14.16, "segregation_energy_eV": {"r2SCAN": 0.254}, "r2SCAN": {"without_the_guest": {"stacking": "hexagonal", "neighbours_ang": "3 C at 1.885, 1 C at 1.894"}, "neighbours_ang": "4 C at 2.106", "move_off_the_site_ang": 0.0, "bader_charge_e": 2.0, "gap_on_a_mesh_that_misses_the_band_edges_eV": 2.75}}], "relaxation_volume_at_the_reference_from_the_cell's_pressure_r2SCAN_ang3": 10.8, "clean_fault_r2SCAN": {"energy_mJ_per_m2": 15.1, "expansion_along_the_normal_ang": 0.001, "volume_for_each_site_ang3": 10.32}, "perfect_crystal_r2SCAN": {"space_group": "P6_3mc (186)", "unstrained_cell_to_which_the_indices_refer": {"a_ang": 3.076, "b_ang": 3.076, "c_ang": 10.071, "alpha": 90.0, "beta": 90.0, "gamma": 120.0}, "bulk_modulus_at_fixed_shape_and_sites_GPa": 228, "unstrained_gap_on_its_own_denser_mesh_eV": 2.61}, "structures_r2SCAN": {"about": "The atoms are those nearest the guest, in Å from it, with z along the fault's normal.", "cell_ang": [[9.228, -5.328, 0.0], [0.0, 10.655, 0.0], [-1.538, -0.888, 30.214]], "at_a_height_of_-0.95_ang": ["Zr 0.000 0.000 0.000", "C -1.716 -0.991 -0.708", "C 0.001 1.981 -0.708", "C 1.716 -0.990 -0.707", "C 0.001 0.000 2.114", "Si -1.570 -2.697 -0.011", "Si -3.120 -0.012 -0.011", "Si -1.550 2.709 -0.011", "Si 1.551 2.708 -0.011", "Si 3.121 -0.012 -0.011", "Si 1.571 -2.696 -0.011", "Si -1.553 0.898 2.567", "Si 0.001 -1.794 2.567", "Si 1.555 0.898 2.567", "Si -1.571 -0.907 -2.557", "Si 0.000 1.813 -2.557", "Si 1.570 -0.907 -2.557"], "at_the_reference": ["Zr 0.000 0.000 0.000", "C -1.741 -1.005 -0.633", "C 0.000 2.010 -0.633", "C 1.741 -1.005 -0.633", "C -0.001 0.000 2.137", "C 0.000 0.000 -3.024", "Si -1.587 -0.917 -2.474", "Si 0.000 1.832 -2.475", "Si 1.587 -0.916 -2.475", "Si 1.553 2.714 0.066", "Si 3.127 -0.013 0.066", "Si -1.574 -2.702 0.067", "Si 1.574 -2.702 0.067", "Si -3.127 -0.012 0.067", "Si -1.553 2.714 0.066", "Si 1.548 0.894 2.626", "Si -0.001 -1.789 2.626", "Si -1.549 0.894 2.626"]}, "run_times": ["r²SCAN relaxation of the perfect crystal, in VASP (8 atoms): 614 s on 16 vCPUs (AMD EPYC).", "r²SCAN relaxation of a fault, with single points of it and of the perfect crystal, in VASP (24 atoms): 473 s on 32 vCPUs (AMD EPYC).", "a search of a guest's sites and forms on the learned potential PET-MAD (288 atoms): 232 s on 16 vCPUs (AMD EPYC).", "r²SCAN runs of the wide cell without a guest, in VASP, 2 runs (288 atoms): 1,228 to 6,084 s each on 32 vCPUs (AMD EPYC).", "r²SCAN relaxation and single point of a guest at one site, in VASP, 6 runs (288 atoms): 2,812 to 6,076 s each on 32 vCPUs (AMD EPYC, Intel Xeon).", "HSE06 single points on r²SCAN's structures, in VASP, 4 runs (288 atoms): 2,537 to 4,328 s each on 32 vCPUs (AMD EPYC, Intel Xeon).", "PBEsol search for the perfect crystal's volume, in VASP (8 atoms): 41 s on 16 vCPUs (AMD EPYC).", "PBEsol single points on r²SCAN's structures, in VASP, 4 runs (288 atoms): 433 to 507 s each on 32 vCPUs (AMD EPYC)."]}